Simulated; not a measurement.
{"series": "Mn in conducting carbides, between the sites", "what_changes": "the host", "about": "These values are gathered from the members' own records, and the series may have further members that aren't given here. A pair of members is compared in the methods that have both. The methods disagree on it if two put it in opposite orders, each by more than any stated margin, and it's otherwise too close to tell if one is within that margin. Signs are counted likewise. A percentage is null where the mean size is within the margin. Agreement between methods doesn't show that they're right.", "quantities": [{"quantity": "the solution energy from the guest's element, in eV", "methods_and_checks": [{"for": ["TiC", "Ti₃SiC₂", "V₂AlC", "ZrC", "NbC", "Mo₂C", "hexagonal MoC", "HfC", "TaC", "Ta₂AlC", "WC", "W₂C"], "about": "Calculated in the DFT code at 0 K, at r²SCAN's structures, which began from a learned potential's search. The other methods are single points. These solution energies haven't been checked against measurements."}, {"for": ["VC"], "about": "The other methods are single points. These solution energies haven't been checked against measurements."}], "members": [{"member": "TiC", "r²SCAN": 6.29, "PBEsol": 6.32, "RPBE": 5.96, "optB86b-vdW": 6.22}, {"member": "Ti₃SiC₂", "r²SCAN": 1.38, "PBEsol": 1.34, "RPBE": 1.27, "optB86b-vdW": 1.37}, {"member": "VC"}, {"member": "V₂AlC", "r²SCAN": 3.5, "PBEsol": 3.42, "RPBE": 3.21, "optB86b-vdW": 3.22}, {"member": "ZrC", "r²SCAN": 5.63, "PBEsol": 5.8, "RPBE": 5.57, "optB86b-vdW": 5.77}, {"member": "NbC", "note": "Its own record lists a doubt.", "r²SCAN": 4.94, "PBEsol": 4.84, "RPBE": 4.73, "optB86b-vdW": 4.8}, {"member": "Mo₂C", "r²SCAN": 4.1, "PBEsol": 3.78, "RPBE": 3.82, "optB86b-vdW": 3.65}, {"member": "hexagonal MoC", "r²SCAN": 6.1, "PBEsol": 5.81, "RPBE": 5.73, "optB86b-vdW": 5.69}, {"member": "HfC", "r²SCAN": 6.47, "PBEsol": 6.58, "RPBE": 6.26, "optB86b-vdW": 6.51}, {"member": "TaC", "r²SCAN": 6.13, "PBEsol": 5.93, "RPBE": 5.86, "optB86b-vdW": 5.87}, {"member": "Ta₂AlC", "r²SCAN": 1.96, "PBEsol": 2.07, "RPBE": 1.92, "optB86b-vdW": 1.96}, {"member": "WC", "r²SCAN": 6.88, "PBEsol": 6.51, "RPBE": 6.46, "optB86b-vdW": 6.44}, {"member": "W₂C", "r²SCAN": 3.92, "PBEsol": 3.8, "RPBE": 3.83, "optB86b-vdW": 3.61}]}, {"quantity": "the migration barrier as an interstitial, along the easiest direction, in eV", "methods_and_checks": [{"for": ["TiC", "Ti₃SiC₂", "V₂AlC", "ZrC", "NbC", "Mo₂C", "hexagonal MoC", "HfC", "TaC", "Ta₂AlC", "WC", "W₂C"], "about": "Calculated in the DFT code at 0 K, at r²SCAN's structures, which began from a learned potential's search. The other methods are single points. Interstitials' barriers in compounds haven't been checked against measurements."}, {"for": ["VC"], "about": "The other methods are single points. Interstitials' barriers in compounds haven't been checked against measurements."}], "members": [{"member": "TiC", "r²SCAN": 0.86, "PBEsol": 0.31, "RPBE": 0.5, "optB86b-vdW": 0.37}, {"member": "Ti₃SiC₂", "r²SCAN": 0.57, "PBEsol": 0.89, "RPBE": 0.71, "optB86b-vdW": 0.87}, {"member": "VC"}, {"member": "V₂AlC", "r²SCAN": 0.2, "PBEsol": 0.35, "RPBE": 0.28, "optB86b-vdW": 0.34}, {"member": "ZrC", "r²SCAN": 1.34, "PBEsol": 0.88, "RPBE": 1.02, "optB86b-vdW": 0.88}, {"member": "NbC", "note": "Its own record lists a doubt.", "r²SCAN": 1.88, "PBEsol": 1.62, "RPBE": 1.64, "optB86b-vdW": 1.59}, {"member": "Mo₂C", "note": "Its own record lists a doubt.", "r²SCAN": 0.91, "PBEsol": 1.0, "RPBE": 0.92, "optB86b-vdW": 0.95}, {"member": "hexagonal MoC", "r²SCAN": 1.68, "PBEsol": 1.33, "RPBE": 1.41, "optB86b-vdW": 1.47}, {"member": "HfC", "r²SCAN": 1.45, "PBEsol": 1.03, "RPBE": 1.21, "optB86b-vdW": 1.03}, {"member": "TaC", "r²SCAN": 1.88, "PBEsol": 1.63, "RPBE": 1.63, "optB86b-vdW": 1.58}, {"member": "Ta₂AlC", "r²SCAN": 0.26, "PBEsol": 0.34, "RPBE": 0.26, "optB86b-vdW": 0.33}, {"member": "WC", "r²SCAN": 3.14, "PBEsol": 2.77, "RPBE": 2.9, "optB86b-vdW": 2.88}, {"member": "W₂C", "note": "Its own record lists a doubt.", "r²SCAN": 1.1, "PBEsol": 1.04, "RPBE": 1.0, "optB86b-vdW": 1.04}]}]}